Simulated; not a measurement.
{"subject": "a clean grain boundary", "material": "ZrN (rock salt)", "boundary": "Σ75 (7-51)[11-2] symmetric tilt boundary", "method": "Plane-wave PAW DFT in our DFT code, at 0 K, without vibrations or spin–orbit coupling. The cell is a periodic bicrystal of 92 atoms, with two equivalent boundaries about 13 Å apart. r²SCAN relaxed its atoms (to 0.01 eV/Å, from a shaken start in place of the program's test for saddles) and its third vector, with the other two held at r²SCAN's bulk lattice. The boundary's energy is the bicrystal's excess over the perfect crystal, on the same k-points in the plane. The work of separation is the energy to part one boundary into two faces in 2 times its repeat, so it has no plastic work and no larger reconstruction. The faces are as the cut leaves them, and may keep part of the boundary. They may also be rough, or rebuild within that repeat as they relax. r²SCAN relaxed the faces on a coarser mesh, and their energy is on one as fine as the bicrystal's. Wherever its k-points in the plane aren't the bicrystal's, the work counts from a further single point of the bicrystal on them. The values in PBEsol and RPBE are single points on r²SCAN's structures, scaled evenly to each method's own bulk volume. The bicrystal's mesh has 78 k-points, a Gaussian smearing of 0.15 eV is extrapolated to none, and the smooth cutoff's middle is 510 eV in r²SCAN, 480 eV in PBEsol and 480 eV in RPBE. The search for lower electronic states was on for these energies.", "search": "Potentials only proposed the structures. 374 trials, many with annealing, varied the grains' slide and the boundary's number of atoms, in repeats of up to 2 coincidence cells, at the crystal's own composition. Most ran on the learned potential NEP89, and the learned potential PET-MAD ranked the best. The first two searches, which were independent, ended on the same energy. r²SCAN relaxed 4 candidates, and this is the lowest that ended soundly, or the simplest within 0.003 J/m² plus 0.7% of it. The cut is the weakest that the potential found in 679 trials, in the boundary's own repeat and a larger one. It tried flat and wavy cuts, and others from annealing which side each atom goes to, on a fitted count of broken bonds.", "lab_check": "Our energies of conducting compounds' boundaries have no lab check, as we found no usable measurement.", "our_tests": "These are of samples from all our crystals. Of 62 boundaries searched again, about three times as long and from other seeds, 4 fell by 3 to 5% in energy and no other by over 1%. In 30, grains 1.7 times as thick changed the energy by 1.3% on average (at most 6.5%), and the excess volume by 0.03 Å (10% of its mean). Relaxing 13 again, with no symmetry and the program's own tolerances and test for saddles, left 12 within 0.5%, while one grain of the other transformed. On six, VASP's r²SCAN was within 3% of our DFT code's in the work of separation, and in the energy within 4%, or 0.003 J/m² for a twin of 0.02.", "doubts": ["Its work of separation is an upper bound, as a larger repeat or a further search may find a weaker cut."], "geometry": {"relation": "The upper grain is the lower one turned by 180° about the boundary's normal.", "disorientation_deg": 23.1, "lower_grain's_directions": {"x": "[11-2]", "y": "[354]"}, "r²SCAN_lattice_constants_A": [4.586, 4.586, 4.586], "in_series": ["symmetric tilt about [11-2], at 23.1° (the tilt angle, which is 0° on (1-10))"]}, "boundary_energy_J_m2": {"r²SCAN": 2.146, "PBEsol": 2.41, "RPBE": 1.905}, "work_of_separation_J_m2": {"r²SCAN": 2.94, "PBEsol": 3.12, "RPBE": 2.29}, "agreement": "The methods agree on the sign of the boundary's energy, and span 24% of r²SCAN's value. The methods agree on the sign of the work of separation, and span 28% of r²SCAN's value.", "r²SCAN_plain_faces": {"about": "r²SCAN relaxed the perfect crystal's slab, 14 Å thick or more and in its smallest repeat, at the flat cut on this plane that the potential found weakest. Where the grains' planes differ, it's the mean of their two slabs. The work to those faces is the work of that cleaving less the boundary's energy.", "work_of_cleaving_the_perfect_crystal_J_m2": 5.11, "work_of_separation_to_those_faces_J_m2": 2.97}, "r²SCAN_form": {"about": "A bond joins unlike atoms within 2.87 Å, so any between like atoms go uncounted. An atom is disturbed if its nearest shells, of twelve or more atoms, lie, as a root mean square, over a tenth of the shortest bond from their places in either grain. A hole's radius is the distance from its middle to the nearest nucleus. Counts are for one boundary.", "excess_volume_A3_per_A2": 0.73, "repeat_in_coincidence_cells": 1, "repeat's_area_A2": 45.5, "the_boundary's_plane_is": "no mirror or glide plane", "disturbed_atoms_per_nm2": 50.5, "net_bonds_missing_per_nm2": 15.4, "bonds_cut_in_separation_per_nm2": 16.5, "shortest_distances_A": {"bicrystal": {"N–N": 2.84, "N–Zr": 2.04, "Zr–Zr": 3.06}, "bulk": {"N–N": 3.24, "N–Zr": 2.29, "Zr–Zr": 3.24}}, "roomiest_hole's_radius_A": {"bicrystal": 2.57, "bulk": 1.99}}, "r²SCAN_sites": {"about": "The 12 most disturbed of the boundary's unlike sites, and then the bulk's.", "columns": ["element", "height_over_the_boundary_A", "in_each_repeat", "bonds", "shortest_bond_A", "mean_bond_A", "voronoi_volume_A3", "bader_charge_e"], "rows": [["N", 0.51, 1, 4, 2.04, 2.12, 14.2, -1.73], ["Zr", 1.51, 1, 4, 2.04, 2.2, 17.3, 1.81], ["N", -0.87, 1, 4, 2.07, 2.13, 13.8, -1.74], ["Zr", -1.83, 1, 5, 2.07, 2.25, 15.4, 2.0], ["N", -1.52, 1, 5, 2.23, 2.33, 15.3, -1.9], ["Zr", 0.61, 1, 5, 2.21, 2.42, 17.8, 1.54], ["Zr", 0.54, 1, 6, 2.14, 2.22, 11.1, 2.12], ["N", 1.95, 1, 5, 2.19, 2.22, 13.2, -1.82], ["N", 0.59, 1, 6, 2.21, 2.3, 12.2, -1.99], ["N", 2.68, 1, 6, 2.24, 2.32, 12.4, -2.05], ["Zr", -1.24, 1, 5, 2.23, 2.32, 16.1, 1.65], ["Zr", -0.96, 1, 6, 2.09, 2.23, 11.1, 2.1], ["Zr", "bulk", null, 6, 2.29, 2.29, 12.1, 1.98], ["N", "bulk", null, 6, 2.29, 2.29, 12.1, -1.98]]}, "r²SCAN_other_forms": [{"repeat_in_coincidence_cells": 1, "boundary_energy_J_m2": 2.171, "excess_volume_A3_per_A2": 0.49}, {"repeat_in_coincidence_cells": 1, "boundary_energy_J_m2": 2.32, "excess_volume_A3_per_A2": 0.6}], "r²SCAN_structure": {"about": "The relaxed bicrystal, in Cartesian Å. One boundary lies at z = 12.91, and the other at about 0.", "cell": [[5.617, 0.0, 0.0], [-2.808, 8.107, 0.0], [0.0, 0.0, 25.823]], "atoms": ["N 0.80 6.71 0.51", "Zr -1.03 7.94 0.54", "N -0.06 1.10 0.59", "Zr 3.78 2.41 0.61", "Zr -0.08 5.17 1.51", "N -1.86 6.41 1.95", "Zr 1.86 7.68 2.10", "N 2.80 0.91 2.27", "Zr 0.85 2.18 2.46", "N -1.02 3.45 2.68", "Zr 2.83 4.77 3.07", "N 0.89 6.04 3.34", "Zr -0.94 7.39 3.69", "N -0.02 0.60 3.89", "Zr 3.71 1.91 4.08", "N 1.84 3.15 4.39", "Zr -0.02 4.42 4.62", "N -1.90 5.74 4.93", "Zr 1.84 7.04 5.21", "N 2.80 0.28 5.48", "Zr 0.90 1.56 5.70", "N -0.96 2.84 5.99", "Zr 2.80 4.13 6.26", "N 0.91 5.42 6.50", "Zr -0.96 6.71 6.80", "N 2.78 8.01 7.01", "Zr 3.71 1.22 7.30", "N 1.86 2.53 7.60", "Zr -0.02 3.82 7.86", "N 3.72 5.08 8.15", "Zr 1.87 6.38 8.39", "N -0.02 7.67 8.61", "Zr 0.89 0.88 8.83", "N 4.67 2.25 9.20", "Zr 2.78 3.51 9.57", "N 0.94 4.78 9.78", "Zr -0.89 6.08 10.00", "N 2.80 7.34 10.20", "Zr 3.72 0.59 10.40", "N 1.81 1.85 10.57", "Zr -0.08 3.14 11.09", "N 3.80 4.53 11.39", "Zr 1.98 5.79 11.68", "N 0.04 7.06 11.83", "Zr 1.00 0.29 11.95", "N 4.78 1.46 12.04", "N 2.01 1.39 13.42", "Zr 3.83 0.17 13.46", "N 2.87 7.01 13.51", "Zr -0.97 5.70 13.52", "Zr 2.89 2.94 14.42", "N 4.66 1.70 14.87", "Zr 0.95 0.43 15.01", "N 0.01 7.19 15.18", "Zr 1.96 5.92 15.38", "N 3.83 4.66 15.60", "Zr -0.02 3.33 15.99", "N 1.92 2.07 16.25", "Zr 3.75 0.71 16.60", "N 2.83 7.51 16.80", "Zr -0.91 6.19 16.99", "N 0.96 4.96 17.30", "Zr 2.83 3.68 17.53", "N 4.71 2.37 17.84", "Zr 0.97 1.07 18.12", "N 0.01 7.83 18.39", "Zr 1.90 6.55 18.61", "N 3.76 5.27 18.90", "Zr 0.01 3.98 19.17", "N 1.90 2.69 19.41", "Zr 3.77 1.39 19.71", "N 0.03 0.10 19.92", "Zr -0.90 6.89 20.21", "N 0.95 5.58 20.51", "Zr 2.82 4.28 20.77", "N -0.91 3.02 21.06", "Zr 0.93 1.73 21.30", "N 2.83 0.43 21.52", "Zr 1.92 7.23 21.74", "N -1.86 5.86 22.11", "Zr 0.03 4.60 22.48", "N 1.86 3.32 22.69", "Zr 3.70 2.03 22.91", "N 0.01 0.77 23.11", "Zr -0.92 7.52 23.31", "N 1.00 6.25 23.49", "Zr 2.89 4.97 24.00", "N -0.99 3.58 24.30", "Zr 0.83 2.32 24.59", "N 2.77 1.04 24.75", "Zr 1.81 7.81 24.86", "N -1.97 6.64 24.95"]}, "notes_on_the_results": {"doubts": ["In r²SCAN, PBEsol and RPBE the cleaved cell is spin-polarised."]}, "run_times": ["search for the boundary's low forms, on the learned potential NEP89 (in LAMMPS) and the learned potential PET-MAD, 2 runs: 361 to 362 s each on 16 vCPUs (AMD EPYC).", "r²SCAN relaxation of the bulk, in our DFT code (2 atoms): 17 s on 16 vCPUs (AMD EPYC).", "r²SCAN relaxation of one form of the boundary, with single points of it and of the perfect crystal, in our DFT code, 3 runs (92 atoms): 368 to 529 s each on 16 vCPUs (AMD EPYC, Intel Xeon).", "r²SCAN relaxation of one form of the boundary, with single points of it and of the perfect crystal, in our DFT code (188 atoms): 709 s on 32 vCPUs (AMD EPYC).", "r²SCAN single points of the bicrystal and the perfect crystal, in our DFT code (92 atoms): 1,392 s on 16 vCPUs (AMD EPYC).", "search for the weakest cut, on the learned potential PET-MAD, 2 runs (92 to 184 atoms): 64 to 113 s each on 16 vCPUs (AMD EPYC, Intel Xeon).", "r²SCAN relaxation and single point of the cleaved cell, in our DFT code, 2 runs (92 atoms): 2,200 to 2,237 s each on 32 vCPUs (AMD EPYC, Intel Xeon).", "search for the weakest cut, by annealing on broken bonds and then on the learned potential PET-MAD, 2 runs (92 to 184 atoms): 105 to 234 s each on 16 vCPUs (AMD EPYC, Intel Xeon).", "r²SCAN relaxation and single point of the cleaved cell, in our DFT code, 2 runs (54 to 184 atoms): 113 to 372 s each on one H100.", "r²SCAN single point of the bicrystal, on the k-points of its wider cleaved cell, in our DFT code (92 atoms): 37 s on one H100.", "PBEsol relaxation of the bulk, in our DFT code (2 atoms): 16 s on 16 vCPUs (AMD EPYC).", "PBEsol single points of the bicrystal and the perfect crystal, in our DFT code (92 atoms): 34 s on one H100.", "PBEsol single point of the cleaved cell, in our DFT code (184 atoms): 122 s on one H100.", "PBEsol single point of the bicrystal, on the k-points of its wider cleaved cell, in our DFT code (92 atoms): 18 s on one H100.", "RPBE relaxation of the bulk, in our DFT code (2 atoms): 15 s on 16 vCPUs (AMD EPYC).", "RPBE single points of the bicrystal and the perfect crystal, in our DFT code (92 atoms): 25 s on one H100.", "RPBE single point of the cleaved cell, in our DFT code (184 atoms): 99 s on one H100.", "RPBE single point of the bicrystal, on the k-points of its wider cleaved cell, in our DFT code (92 atoms): 18 s on one H100.", "r²SCAN single points of the bicrystal and the perfect crystal, in our DFT code, 2 runs (92 atoms): 34 to 54 s each on one H100.", "search for the perfect crystal's weakest flat cut, on the learned potential PET-MAD (54 atoms): 27 s on 8 vCPUs (Intel Xeon)."]}